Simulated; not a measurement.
{"material": "P6₃mc ZnS(0001)A on P4₁2₁2 TeO₂(110)", "family": "junctions of semiconductors and insulators", "design": {"substrate": "TeO2", "film": "ZnS P6_3mc", "fit": 1}, "method": "One abrupt interface between two stoichiometric slabs in vacuum, at 0 K, with the film strained to the substrate. Each crystal was relaxed beforehand in r²SCAN+rVV10 in VASP. The learned potential PET-MAD ranked its faces and endings, and with D3 chose the arrangement, and but for a ferromagnet set the film's thinning and inner displacements and each slab's far face, which DFT holds as they are. r²SCAN+rVV10 in our DFT code (PAW, 480 eV, dipole correction) relaxed up to 6 Å on each side of the interface, and the same atoms of each slab alone, for up to three pairs of endings. The values are those of the pair with the highest work of separation less what its two cuts cost in the potential. Band edges are those of the unstrained bulk crystals in HSE06, plus any spin–orbit shift from r²SCAN in VASP, lined up by the atoms' potentials in each slab's middle, and followed to the interface along any field there.", "check_against_measurements": {"summary": "The valence offsets were compared with published measurements on 103 pairs, whatever face was measured, and the conduction offsets on 40, many of them derived from measured gaps. They were 0.91 and 0.93 eV off (root mean square). Half of the valence offsets were within 0.38 eV, but 19 missed by over 1 eV, and the worst by 3.9 eV. Sorted afterwards, those with a face that is said to be made neutral by a partly filled plane, or with a warning of a field, did no better than predicting no change, and those with a gap of over 6 eV were about 1.2 eV off. The work and the dipole are unchecked. About a fifth of the library was added after this comparison: most of its magnets, ordered alloys and semimetals, every crystal of over 24 atoms, and those with Pr, Nd or a noble gas.", "properties": {"valence offset": {"bar": "missed, with a mean error in a change of 0.92 eV, against a bar of 0.35 and 1.76 for predicting no change", "least_change_taken_as_resolved": "0.95 eV"}, "conduction offset": {"bar": "missed, with a mean error in a change of 0.70 eV, against a bar of 0.35 and 1.42 for predicting no change", "least_change_taken_as_resolved": "0.95 eV"}}}, "warnings": ["ZnS's bare levels, and so the dipole, are those of its partly filled plane, and may be far from a real surface's.", "Nothing tests whether the two crystals would react, or whether this interface could be grown. Other faces, endings or oxygen contents can give very different values."], "caution": "Some of these results are doubtful; see the notes after them.", "substrate": {"formula": "TeO2", "space_group": "P4_12_12", "lattice_lengths_A": [4.776, 4.776, 7.6], "face": "(110)", "cells_in_the_ending": 1, "outer_planes_before_relaxing": "O, Te₂ at 0.5 Å, O at 0.8 Å, O₂ at 1.7 Å", "hse06_gap_eV": 4.13, "spin_orbit_coupling_included": true, "bare_ionisation_energy_eV": 6.52, "bare_electron_affinity_eV": 2.4}, "film": {"formula": "ZnS", "space_group": "P6_3mc", "lattice_lengths_A": [3.796, 3.796, 12.425], "face": "(0001)A", "cells_in_the_ending": 4, "outer_planes_before_relaxing": "S, Zn₄ at 2.3 Å", "hse06_gap_eV": 3.44, "spin_orbit_coupling_included": true, "bare_ionisation_energy_eV": 6.88, "bare_electron_affinity_eV": 3.44}, "fit": "8 cells of ZnS(0001)A on 2 of TeO₂(110), with [11-20] along [001], in 102.7 Å² and 272 atoms; the film is strained by +2.7% and +0.1% in the plane and −0.8% along its normal", "values": {"valence_offset_eV": -0.4, "conduction_offset_eV": -1.08, "work_of_separation_J_per_m2": 0.95, "shortest_distance_across_A": 1.89, "interface_dipole_eV": -0.03, "alignment": "staggered (type II), with the lower conduction edge in ZnS and the higher valence edge in TeO₂"}, "standard_errors": {"valence_offset_eV": 0.05, "conduction_offset_eV": 0.05, "interface_dipole_eV": 0.06}, "definitions": {"valence_offset_eV": "The film's valence edge less the substrate's.", "conduction_offset_eV": "The film's conduction edge less the substrate's.", "work_of_separation_J_per_m2": "The energy to part the interface into two relaxed slabs, with the film still strained.", "shortest_distance_across_A": "The shortest distance between an atom of the substrate and one of the film.", "interface_dipole_eV": "How far joining raises the film's levels against the substrate's, from where a common vacuum level puts them.", "standard_errors": "Rough allowances for tied endings, a field in a slab or charge in r²SCAN's bands. They aren't statistical, and leave out the method's own error."}, "search": ["the learned potential PET-MAD, with D3's dispersion, relaxed 64 placings of 4 pairs of endings, and has a work of separation of 0.96 J/m² for this one", "TeO₂ ends, before relaxing and in one cell of its face, in O, Te₂ at 0.5 Å, O at 0.8 Å, O₂ at 1.7 Å", "ZnS(0001)A is made neutral by a partly filled outer plane, and ends, before relaxing and in 4 cells of its face, in S, Zn₄ at 2.3 Å"], "other_endings": ["in the same DFT with ZnS ending in another arrangement of the same planes, which ranks 0.01 J/m² behind: valence offset −0.29 eV, conduction offset −0.98 eV, dipole +0.08 eV and work of separation 0.96 J/m²", "in the same DFT with TeO₂ ending in Te₂, O₂ at 0.4 Å, O₂ at 1.3 Å, O₂ at 2.0 Å and ZnS ending in another arrangement of the same planes, which ranks 0.36 J/m² behind: valence offset −0.24 eV, conduction offset −0.92 eV, dipole +0.56 eV and work of separation 0.52 J/m²", "another pair of endings ties with the first, in this ranking or in the potential's alone, so its values could have come first"], "bonding": "shortest distance across 1.89 Å (Zn–O, the film's atom first); contacts within 1.17 times their covalent radii and 0.7 Å of both atoms' shortest: Zn–O 3.9 per nm² at 1.89–1.91 Å, S–Te 1.9 per nm² at 2.35 Å", "structure": {"cell_A": [[0.0, 7.6, 0.0], [-13.508, 0.0, 0.0], [0.0, 0.0, 60.48]], "symbols": "O Te Te O O O O O O O Te Te Te Te O O O O O O O O Te Te Te Te O O O O O O O O Te Te Te Te O O O O O O O O Te Te Te Te O O O O O O O O Te Te Te Te O O O O O O O Te Te O O Te Te O O O O O O O Te Te Te Te O O O O O O O O Te Te Te Te O O O O O O O O Te Te Te Te O O O O O O O O Te Te Te Te O O O O O O O O Te Te Te Te O O O O O O O Te Te O S S S Zn Zn Zn Zn S S S S Zn Zn Zn Zn S S S S Zn Zn Zn Zn S S S S Zn Zn Zn Zn S S S S Zn Zn Zn Zn S S S S Zn Zn Zn Zn S S S S Zn Zn Zn Zn S S S S Zn Zn Zn Zn S S S S Zn Zn Zn Zn S S S S Zn Zn Zn Zn S S S S Zn Zn Zn Zn S S S S Zn Zn Zn Zn S S S S Zn Zn Zn Zn S S S S Zn Zn Zn Zn S S S S Zn Zn Zn Zn S S S S Zn Zn Zn Zn S", "substrate_atoms": 144, "positions_from_the_learned_potential_A": [[-1.62, 2.94, 7.19], [-3.12, 2.23, 7.88], [-7.26, 7.58, 7.99], [-2.41, 0.4, 8.19], [-6.43, 1.21, 9.11], [-0.55, 6.06, 9.06], [-3.83, 5.31, 9.9], [-2.96, 2.48, 9.79], [-5.48, 3.25, 10.67], [-1.4, 4.21, 10.92], [-3.48, 3.94, 11.04], [-6.66, 1.89, 11.18], [-0.21, 5.65, 11.14], [-3.45, 7.56, 11.31], [-1.4, 7.08, 11.54], [-5.5, 0.44, 11.61], [-3.01, 1.36, 12.53], [-3.84, 6.15, 12.53], [-0.38, 5.25, 13.24], [-6.34, 2.4, 13.2], [-2.04, 3.31, 14.16], [-4.71, 4.29, 14.16], [-6.75, 3.8, 14.41], [-3.22, 1.9, 14.56], [-3.53, 5.7, 14.56], [-6.75, 0.0, 14.72], [-4.71, 7.11, 14.97], [-2.04, 0.49, 14.97], [-6.35, 1.41, 15.9], [-0.41, 6.19, 15.9], [-3.78, 5.21, 16.6], [-2.97, 2.39, 16.6], [-5.42, 3.31, 17.53], [-1.34, 4.29, 17.53], [-3.38, 3.8, 17.79], [-6.6, 1.9, 17.94], [-0.15, 5.7, 17.94], [-3.38, 0.0, 18.09], [-1.34, 7.11, 18.35], [-5.42, 0.49, 18.35], [-2.97, 1.41, 19.28], [-3.78, 6.19, 19.28], [-0.41, 5.21, 19.98], [-6.35, 2.39, 19.98], [-2.04, 3.31, 20.91], [-4.71, 4.29, 20.91], [-6.75, 3.8, 21.16], [-3.22, 1.9, 21.32], [-3.53, 5.7, 21.32], [-6.75, 0.0, 21.47], [-4.71, 7.11, 21.72], [-2.04, 0.49, 21.72], [-6.39, 1.49, 22.58], [-0.45, 6.24, 22.71], [-3.57, 5.22, 23.36], [-2.81, 2.38, 23.35], [-5.26, 3.33, 24.02], [-1.19, 4.23, 24.52], [-3.27, 3.76, 24.57], [-6.4, 1.94, 24.66], [-13.49, 5.69, 24.74], [-3.13, 0.2, 24.93], [-1.14, 7.01, 25.41], [-5.18, 0.51, 24.8], [-2.72, 1.67, 25.95], [-3.71, 6.71, 26.5], [-13.09, 5.1, 26.73], [-5.69, 2.48, 26.52], [-3.99, 5.7, 28.98], [-6.04, 3.77, 27.84], [-3.05, 7.16, 28.26], [-4.17, 0.93, 28.86], [-8.37, 2.94, 7.19], [-9.87, 2.23, 7.88], [-0.51, 7.58, 7.99], [-9.16, 0.4, 8.19], [-13.19, 1.21, 9.11], [-7.3, 6.06, 9.06], [-10.59, 5.31, 9.9], [-9.71, 2.48, 9.79], [-12.24, 3.25, 10.67], [-8.15, 4.21, 10.92], [-10.24, 3.94, 11.04], [-13.42, 1.89, 11.18], [-6.97, 5.65, 11.14], [-10.2, 7.56, 11.31], [-8.16, 7.08, 11.54], [-12.25, 0.44, 11.61], [-9.76, 1.36, 12.53], [-10.59, 6.15, 12.53], [-7.13, 5.25, 13.24], [-13.1, 2.4, 13.2], [-8.8, 3.31, 14.16], [-11.47, 4.29, 14.16], [-13.51, 3.8, 14.41], [-9.98, 1.9, 14.56], [-10.29, 5.7, 14.56], [0.0, 0.0, 14.72], [-11.47, 7.11, 14.97], [-8.8, 0.49, 14.97], [-13.1, 1.41, 15.9], [-7.16, 6.19, 15.9], [-10.54, 5.21, 16.6], [-9.72, 2.39, 16.6], [-12.17, 3.31, 17.53], [-8.09, 4.29, 17.53], [-10.13, 3.8, 17.79], [-13.35, 1.9, 17.94], [-6.91, 5.7, 17.94], [-10.13, 0.0, 18.09], [-8.09, 7.11, 18.35], [-12.17, 0.49, 18.35], [-9.72, 1.41, 19.28], [-10.54, 6.19, 19.28], [-7.16, 5.21, 19.98], [-13.1, 2.39, 19.98], [-8.8, 3.31, 20.91], [-11.47, 4.29, 20.91], [0.0, 3.8, 21.16], [-9.98, 1.9, 21.32], [-10.29, 5.7, 21.32], [0.0, 0.0, 21.47], [-11.47, 7.11, 21.72], [-8.8, 0.49, 21.72], [-13.12, 1.49, 22.57], [-7.17, 6.24, 22.72], [-10.39, 5.2, 23.36], [-9.59, 2.39, 23.35], [-12.04, 3.29, 24.19], [-7.95, 4.29, 24.47], [-10.03, 3.77, 24.58], [-13.21, 1.87, 24.68], [-6.76, 5.75, 24.77], [-9.93, 0.22, 24.91], [-7.9, 7.14, 25.33], [-11.97, 0.43, 24.78], [-9.59, 1.73, 25.92], [-10.43, 6.71, 26.49], [-6.71, 5.22, 26.83], [-12.73, 2.17, 26.63], [-10.72, 5.64, 28.97], [-12.74, 3.63, 27.83], [-9.79, 7.11, 28.27], [-10.91, 0.89, 28.88], [-10.98, 1.35, 53.29], [-7.56, 3.28, 53.28], [-10.97, 5.22, 53.29], [-4.86, 7.08, 52.37], [-8.96, 4.79, 52.39], [-12.11, 7.09, 52.44], [-8.96, 1.77, 52.39], [-5.38, 7.08, 50.12], [-8.74, 5.19, 50.12], [-12.12, 7.08, 50.09], [-8.74, 1.36, 50.12], [-6.5, 5.16, 49.37], [-9.89, 3.28, 49.35], [-6.5, 1.39, 49.37], [-9.91, 7.08, 49.37], [-6.53, 5.17, 47.03], [-9.91, 3.27, 47.03], [-6.53, 1.37, 47.03], [-9.91, 7.07, 47.03], [-5.39, 7.07, 46.28], [-8.76, 5.17, 46.28], [-12.14, 7.07, 46.28], [-8.76, 1.37, 46.28], [-5.39, 7.08, 43.96], [-8.76, 5.18, 43.96], [-12.14, 7.08, 43.96], [-8.76, 1.38, 43.96], [-10.99, 1.38, 43.2], [-7.62, 3.28, 43.2], [-10.99, 5.18, 43.2], [-7.62, 7.08, 43.2], [-10.98, 1.38, 40.87], [-7.6, 3.28, 40.87], [-10.98, 5.18, 40.87], [-7.6, 7.08, 40.87], [-5.38, 7.08, 40.12], [-8.75, 5.18, 40.12], [-12.13, 7.08, 40.12], [-8.75, 1.38, 40.12], [-5.38, 7.07, 37.79], [-8.75, 5.17, 37.79], [-12.13, 7.07, 37.79], [-8.75, 1.37, 37.79], [-6.52, 5.17, 37.04], [-9.9, 3.27, 37.04], [-6.52, 1.37, 37.04], [-9.9, 7.07, 37.04], [-6.53, 5.16, 34.69], [-9.95, 3.27, 34.7], [-6.54, 1.4, 34.69], [-9.91, 7.06, 34.72], [-5.38, 7.09, 34.02], [-8.77, 5.15, 34.0], [-12.14, 7.07, 34.02], [-8.79, 1.38, 34.01], [-5.37, 7.1, 31.69], [-8.74, 5.13, 31.66], [-12.12, 7.07, 31.68], [-8.8, 1.37, 31.67], [-11.01, 1.33, 30.75], [-7.62, 3.22, 30.8], [-10.94, 5.21, 30.82], [-7.6, 7.07, 31.45], [-8.1, 2.94, 28.61], [-4.22, 5.15, 53.29], [-0.8, 7.08, 53.28], [-4.22, 1.42, 53.29], [-11.62, 3.28, 52.37], [-2.21, 0.99, 52.39], [-5.35, 3.29, 52.44], [-2.21, 5.57, 52.39], [-12.14, 3.28, 50.12], [-1.98, 1.39, 50.12], [-5.37, 3.28, 50.09], [-1.98, 5.16, 50.12], [-13.26, 1.36, 49.37], [-3.13, 7.08, 49.35], [-13.26, 5.19, 49.37], [-3.16, 3.28, 49.37], [-13.29, 1.37, 47.03], [-3.16, 7.07, 47.03], [-13.29, 5.17, 47.03], [-3.16, 3.27, 47.03], [-12.14, 3.27, 46.28], [-2.01, 1.37, 46.28], [-5.39, 3.27, 46.28], [-2.01, 5.17, 46.28], [-12.14, 3.28, 43.96], [-2.01, 1.38, 43.96], [-5.39, 3.28, 43.96], [-2.01, 5.18, 43.96], [-4.24, 5.18, 43.2], [-0.86, 7.08, 43.2], [-4.24, 1.38, 43.2], [-0.86, 3.28, 43.2], [-4.23, 5.18, 40.87], [-0.85, 7.08, 40.87], [-4.23, 1.38, 40.87], [-0.85, 3.28, 40.87], [-12.13, 3.28, 40.12], [-2.0, 1.38, 40.12], [-5.38, 3.28, 40.12], [-2.0, 5.18, 40.12], [-12.13, 3.27, 37.79], [-2.0, 1.37, 37.79], [-5.38, 3.27, 37.79], [-2.0, 5.17, 37.79], [-13.28, 1.37, 37.04], [-3.15, 7.07, 37.04], [-13.28, 5.17, 37.04], [-3.15, 3.27, 37.04], [-13.29, 1.39, 34.69], [-3.15, 7.08, 34.72], [-13.29, 5.15, 34.7], [-3.2, 3.27, 34.71], [-12.15, 3.27, 33.86], [-2.03, 1.39, 33.99], [-5.39, 3.28, 33.86], [-2.03, 5.16, 34.03], [-12.1, 3.27, 31.48], [-2.03, 1.39, 31.65], [-5.35, 3.3, 31.47], [-2.01, 5.15, 31.71], [-4.19, 5.25, 30.82], [-0.85, 7.07, 31.45], [-4.26, 1.36, 30.73], [-0.87, 3.28, 30.81], [-1.42, 3.34, 28.62]], "relaxed_positions_A": [[-1.62, 2.94, 7.19], [-3.12, 2.23, 7.88], [-7.26, 7.58, 7.99], [-2.41, 0.4, 8.19], [-6.43, 1.21, 9.11], [-0.55, 6.06, 9.06], [-3.83, 5.31, 9.9], [-2.96, 2.48, 9.79], [-5.48, 3.25, 10.67], [-1.4, 4.21, 10.92], [-3.48, 3.94, 11.04], [-6.66, 1.89, 11.18], [-0.21, 5.65, 11.14], [-3.45, 7.56, 11.31], [-1.4, 7.08, 11.54], [-5.5, 0.44, 11.61], [-3.01, 1.36, 12.53], [-3.84, 6.15, 12.53], [-0.38, 5.25, 13.24], [-6.34, 2.4, 13.2], [-2.04, 3.31, 14.16], [-4.71, 4.29, 14.16], [-6.75, 3.8, 14.41], [-3.22, 1.9, 14.56], [-3.53, 5.7, 14.56], [-6.75, 0.0, 14.72], [-4.71, 7.11, 14.97], [-2.04, 0.49, 14.97], [-6.35, 1.41, 15.9], [-0.41, 6.19, 15.9], [-3.78, 5.21, 16.6], [-2.97, 2.39, 16.6], [-5.42, 3.31, 17.53], [-1.34, 4.29, 17.53], [-3.38, 3.8, 17.79], [-6.6, 1.9, 17.94], [-0.15, 5.7, 17.94], [-3.38, 0.0, 18.09], [-1.34, 7.11, 18.35], [-5.42, 0.49, 18.35], [-2.97, 1.41, 19.28], [-3.78, 6.19, 19.28], [-0.41, 5.21, 19.98], [-6.35, 2.39, 19.98], [-2.04, 3.31, 20.91], [-4.71, 4.29, 20.91], [-6.75, 3.8, 21.16], [-3.22, 1.9, 21.32], [-3.53, 5.7, 21.32], [-6.75, 0.0, 21.47], [-4.71, 7.11, 21.72], [-2.04, 0.49, 21.72], [-6.38, 1.49, 22.57], [-0.44, 6.25, 22.71], [-3.62, 5.23, 23.39], [-2.84, 2.37, 23.39], [-5.3, 3.33, 24.08], [-1.22, 4.24, 24.46], [-3.28, 3.78, 24.56], [-6.43, 1.92, 24.64], [-13.52, 5.69, 24.72], [-3.17, 0.17, 24.91], [-1.18, 7.0, 25.37], [-5.21, 0.49, 24.78], [-2.79, 1.53, 26.06], [-3.76, 6.65, 26.44], [-13.25, 5.1, 26.75], [-5.77, 2.38, 26.54], [-3.87, 5.76, 28.94], [-6.01, 3.72, 27.81], [-3.06, 7.25, 28.13], [-4.23, 0.94, 28.83], [-8.37, 2.94, 7.19], [-9.87, 2.23, 7.88], [-0.51, 7.58, 7.99], [-9.16, 0.4, 8.19], [-13.19, 1.21, 9.11], [-7.3, 6.06, 9.06], [-10.59, 5.31, 9.9], [-9.71, 2.48, 9.79], [-12.24, 3.25, 10.67], [-8.15, 4.21, 10.92], [-10.24, 3.94, 11.04], [-13.42, 1.89, 11.18], [-6.97, 5.65, 11.14], [-10.2, 7.56, 11.31], [-8.16, 7.08, 11.54], [-12.25, 0.44, 11.61], [-9.76, 1.36, 12.53], [-10.59, 6.15, 12.53], [-7.13, 5.25, 13.24], [-13.1, 2.4, 13.2], [-8.8, 3.31, 14.16], [-11.47, 4.29, 14.16], [-13.51, 3.8, 14.41], [-9.98, 1.9, 14.56], [-10.29, 5.7, 14.56], [0.0, 0.0, 14.72], [-11.47, 7.11, 14.97], [-8.8, 0.49, 14.97], [-13.1, 1.41, 15.9], [-7.16, 6.19, 15.9], [-10.54, 5.21, 16.6], [-9.72, 2.39, 16.6], [-12.17, 3.31, 17.53], [-8.09, 4.29, 17.53], [-10.13, 3.8, 17.79], [-13.35, 1.9, 17.94], [-6.91, 5.7, 17.94], [-10.13, 0.0, 18.09], [-8.09, 7.11, 18.35], [-12.17, 0.49, 18.35], [-9.72, 1.41, 19.28], [-10.54, 6.19, 19.28], [-7.16, 5.21, 19.98], [-13.1, 2.39, 19.98], [-8.8, 3.31, 20.91], [-11.47, 4.29, 20.91], [0.0, 3.8, 21.16], [-9.98, 1.9, 21.32], [-10.29, 5.7, 21.32], [0.0, 0.0, 21.47], [-11.47, 7.11, 21.72], [-8.8, 0.49, 21.72], [-13.13, 1.49, 22.57], [-7.19, 6.25, 22.72], [-10.4, 5.21, 23.38], [-9.59, 2.39, 23.37], [-12.06, 3.3, 24.15], [-7.97, 4.27, 24.47], [-10.04, 3.78, 24.57], [-13.21, 1.88, 24.65], [-6.78, 5.73, 24.74], [-9.94, 0.19, 24.9], [-7.93, 7.07, 25.36], [-11.99, 0.45, 24.76], [-9.58, 1.62, 25.99], [-10.5, 6.69, 26.45], [-6.62, 5.17, 26.8], [-12.61, 2.25, 26.58], [-10.65, 5.7, 28.94], [-12.75, 3.65, 27.81], [-9.8, 7.18, 28.17], [-10.95, 0.9, 28.85], [-10.95, 1.34, 53.28], [-7.53, 3.28, 53.26], [-10.95, 5.22, 53.28], [-4.84, 7.08, 52.36], [-8.93, 4.79, 52.37], [-12.08, 7.08, 52.43], [-8.94, 1.76, 52.37], [-5.35, 7.07, 50.11], [-8.71, 5.19, 50.11], [-12.09, 7.07, 50.08], [-8.71, 1.35, 50.11], [-6.48, 5.15, 49.36], [-9.86, 3.27, 49.34], [-6.48, 1.39, 49.36], [-9.89, 7.07, 49.35], [-6.51, 5.16, 47.02], [-9.88, 3.26, 47.02], [-6.51, 1.36, 47.02], [-9.88, 7.06, 47.02], [-5.36, 7.06, 46.27], [-8.74, 5.16, 46.27], [-12.11, 7.06, 46.27], [-8.74, 1.36, 46.27], [-5.36, 7.07, 43.94], [-8.74, 5.17, 43.94], [-12.11, 7.07, 43.94], [-8.74, 1.37, 43.94], [-10.97, 1.37, 43.19], [-7.59, 3.27, 43.19], [-10.97, 5.17, 43.19], [-7.59, 7.07, 43.19], [-10.95, 1.37, 40.86], [-7.58, 3.27, 40.86], [-10.95, 5.17, 40.86], [-7.58, 7.07, 40.86], [-5.35, 7.07, 40.11], [-8.72, 5.17, 40.11], [-12.1, 7.07, 40.11], [-8.72, 1.37, 40.11], [-5.35, 7.07, 37.78], [-8.73, 5.17, 37.78], [-12.1, 7.07, 37.78], [-8.73, 1.37, 37.78], [-6.5, 5.17, 37.03], [-9.87, 3.27, 37.03], [-6.5, 1.37, 37.03], [-9.87, 7.07, 37.03], [-6.51, 5.15, 34.69], [-9.93, 3.26, 34.7], [-6.52, 1.4, 34.68], [-9.89, 7.06, 34.72], [-5.36, 7.08, 33.99], [-8.75, 5.14, 33.99], [-12.12, 7.07, 33.99], [-8.77, 1.38, 33.98], [-5.34, 7.09, 31.66], [-8.71, 5.12, 31.67], [-12.1, 7.07, 31.66], [-8.78, 1.36, 31.66], [-10.99, 1.34, 30.71], [-7.57, 3.22, 30.8], [-10.9, 5.24, 30.77], [-7.58, 7.06, 31.42], [-8.1, 3.03, 28.62], [-4.19, 5.14, 53.28], [-0.77, 7.08, 53.26], [-4.19, 1.42, 53.28], [-11.59, 3.28, 52.36], [-2.18, 0.99, 52.37], [-5.33, 3.28, 52.43], [-2.18, 5.56, 52.37], [-12.11, 3.27, 50.11], [-1.96, 1.39, 50.11], [-5.34, 3.27, 50.08], [-1.96, 5.15, 50.11], [-13.23, 1.35, 49.36], [-3.11, 7.07, 49.34], [-13.23, 5.19, 49.36], [-3.13, 3.27, 49.35], [-13.26, 1.36, 47.02], [-3.13, 7.06, 47.02], [-13.26, 5.16, 47.02], [-3.13, 3.26, 47.02], [-12.11, 3.26, 46.27], [-1.98, 1.36, 46.27], [-5.36, 3.26, 46.27], [-1.98, 5.16, 46.27], [-12.11, 3.27, 43.94], [-1.98, 1.37, 43.94], [-5.36, 3.27, 43.94], [-1.98, 5.17, 43.94], [-4.21, 5.17, 43.19], [-0.84, 7.07, 43.19], [-4.21, 1.37, 43.19], [-0.84, 3.27, 43.19], [-4.2, 5.17, 40.86], [-0.82, 7.07, 40.86], [-4.2, 1.37, 40.86], [-0.82, 3.27, 40.86], [-12.1, 3.27, 40.11], [-1.97, 1.37, 40.11], [-5.35, 3.27, 40.11], [-1.97, 5.17, 40.11], [-12.1, 3.27, 37.78], [-1.97, 1.37, 37.78], [-5.35, 3.27, 37.78], [-1.97, 5.17, 37.78], [-13.25, 1.37, 37.03], [-3.12, 7.07, 37.03], [-13.25, 5.17, 37.03], [-3.12, 3.27, 37.03], [-13.27, 1.39, 34.68], [-3.14, 7.06, 34.72], [-13.26, 5.15, 34.69], [-3.17, 3.26, 34.7], [-12.13, 3.27, 33.83], [-2.02, 1.38, 33.97], [-5.37, 3.28, 33.83], [-2.0, 5.15, 34.0], [-12.06, 3.29, 31.47], [-2.03, 1.37, 31.65], [-5.3, 3.31, 31.46], [-1.96, 5.13, 31.68], [-4.14, 5.27, 30.75], [-0.83, 7.06, 31.42], [-4.25, 1.35, 30.69], [-0.82, 3.24, 30.81], [-1.37, 3.11, 28.63]], "largest_force_eV_per_A": 0.071}, "notes_on_the_results": {"known_limit": "An outer plane is only partly filled on TeO₂(110) (which keeps O of a plane of TeO₂). Such a face's bare levels may be far from a real surface's, and so may the line-up where the crystals hardly bond. The comparison with measurements didn't count these among its partly filled polar planes. The crystals have begun to react or mix, which the values include, where atoms have lost at least half of their shortest bonds to their own crystal and are bonded to the other: 2 O of TeO₂ (from Te to Zn). Where a line on other endings gives only their values, their warnings weren't printed. Such an ending may have a field, charge in its bands, next to no gap or rearranged atoms, as about half of those in a test of junctions did. The library's P6₃mc ZnS is the 4H polytype, and not wurtzite, which has the same space group. ", "warnings": ["The interface has rearranged, moving an atom of O in TeO₂ by 2.1 Å and an atom of S in ZnS by 3.6 Å. The work includes that, and another search could end elsewhere."]}, "run_times": ["structure search with the learned potential PET-MAD and D3 (272 atoms): 1,636 s on 16 vCPUs (AMD EPYC).", "r²SCAN+rVV10 potentials and edges of a bulk crystal in our DFT code, 2 runs (8 to 12 atoms): 5 to 7 s each on 16 vCPUs (AMD EPYC).", "HSE06 band edges of a bulk crystal in our DFT code, 2 runs (8 to 12 atoms): 10 to 20 s each on 16 vCPUs (AMD EPYC, Intel Xeon).", "r²SCAN+rVV10 relaxation of a slab in our DFT code, 7 runs (128 to 272 atoms): 53 to 2,747 s each on 16 vCPUs (AMD EPYC).", "r²SCAN+rVV10 single point of a slab in our DFT code, 3 runs (272 atoms): 204 to 386 s each on 60 vCPUs (AMD EPYC).", "r²SCAN+rVV10 single point of a slab in our DFT code, 4 runs (128 to 144 atoms): 85 to 192 s each on 16 vCPUs (AMD EPYC, Intel Xeon)."]}